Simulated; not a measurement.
{"property": "segregation of a dopant, solute or vacancy to a planar fault", "host": "GaN", "host_structure": "wurtzite", "fault": "I2 stacking fault on (0 0 0 1)", "guest": "Be on a site of Ga, at a charge of −1", "series": ["Guests on sites of Ga at the I2 stacking fault on (0 0 0 1) in wurtzite GaN"], "definition": "A segregation energy is that of the cell with the guest at a site, less that with it at the reference, 12.6 Å from the fault's middle. A negative one means that the fault binds the guest. The cell has a uniform background of opposite charge, and no free carriers. The record is for this charge alone, which needn't be the stable one. The fault is polar: in r²SCAN an electron's potential energy steps by −0.191 eV across it, as the height rises towards the cation face. So a negative guest lies 0.191 eV higher anywhere below the fault, until free carriers screen the step. Its energies are shifted to count from the crystal on the other side, with the repeated cell's own field taken out. Every method takes r²SCAN's step, so they agree more than they otherwise would.", "method": "r²SCAN, with plane waves and PAW, in a fixed periodic cell of 240 sites, in which the faults lie 26 Å apart and the guest 11.0 Å from its images. The learned potential PET-MAD, which knows no charge, relaxed 24 starts, with the guest or its neighbours pushed off each site. r²SCAN relaxed every atom, from each ideal site, shaken and without symmetry. The plane waves faded out smoothly about a cutoff of 510 eV, with Gaussian smearing of 0.01 eV, and energies are taken to zero width. The k-mesh was 2×2×1, shifted off Γ. The DFT code's search for lower electronic states ran on each final structure, and included magnetic ones. HSE06 and PBEsol repeated the main sites as single points on r²SCAN's structures, at 480 and 480 eV. The structures were scaled by 1.000 for PBEsol, which brings the pure host to that functional's own volume. There is no spin–orbit coupling, and no vibration or temperature. Neighbours are listed out to 2.37 Å, or to 1.22 times the nearest one's distance if that is more.", "known_errors": "No segregation energy has been checked against a measurement. Wider or longer cells moved ten guests' energies by 0.003 eV (3%) on average, and at most by 0.019. A search with about three times the starts, and harder shakes, changed one of 32 cases drawn at random by over 0.01 eV: an interstitial H, by 0.08. None of those guests had a lone pair.", "segregation_energy_on_the_site_nearest_the_fault's_middle_eV": {"r2SCAN": 0.091, "HSE06": 0.097, "PBEsol": 0.089}, "agreement": "The methods agree on the sign. They span 0.008, or 9% of their mean size.", "lowest_site_near_the_fault": {"height_ang": 2.92, "segregation_energy_eV": {"r2SCAN": 0.01, "HSE06": 0.007, "PBEsol": 0.014}}, "sites": [{"height_ang": 0.32, "segregation_energy_eV": {"r2SCAN": 0.091, "HSE06": 0.097, "PBEsol": 0.089}, "r2SCAN": {"without_the_guest": {"stacking": "cubic", "neighbours_ang": "3 N at 1.947, 1 N at 1.954", "bader_charge_e": 1.66}, "neighbours_ang": "3 N at 1.826, 1 N at 1.835", "move_off_the_site_ang": 0.01, "bader_charge_e": 1.73, "gap_on_a_mesh_that_misses_the_band_edges_eV": 2.83}}, {"height_ang": -2.28, "segregation_energy_eV": {"r2SCAN": 0.178, "HSE06": 0.187, "PBEsol": 0.171}, "r2SCAN": {"without_the_guest": {"stacking": "cubic", "neighbours_ang": "3 N at 1.946, 1 N at 1.954", "bader_charge_e": 1.66}, "neighbours_ang": "3 N at 1.826, 1 N at 1.833", "move_off_the_site_ang": 0.01, "bader_charge_e": 1.73, "gap_on_a_mesh_that_misses_the_band_edges_eV": 2.76}}, {"height_ang": 2.92, "segregation_energy_eV": {"r2SCAN": 0.01, "HSE06": 0.007, "PBEsol": 0.014}, "r2SCAN": {"without_the_guest": {"stacking": "hexagonal", "neighbours_ang": "3 N at 1.947, 1 N at 1.952", "bader_charge_e": 1.66}, "neighbours_ang": "4 N at 1.829", "move_off_the_site_ang": 0.01, "bader_charge_e": 1.73, "gap_on_a_mesh_that_misses_the_band_edges_eV": 2.88}}, {"height_ang": -4.87, "segregation_energy_eV": {"r2SCAN": 0.19}, "r2SCAN": {"without_the_guest": {"stacking": "hexagonal", "neighbours_ang": "3 N at 1.947, 1 N at 1.952", "bader_charge_e": 1.67}, "neighbours_ang": "4 N at 1.829", "move_off_the_site_ang": 0.01, "bader_charge_e": 1.73, "gap_on_a_mesh_that_misses_the_band_edges_eV": 2.71}}, {"height_ang": 10.69, "segregation_energy_eV": {"r2SCAN": 0.001}, "r2SCAN": {"without_the_guest": {"stacking": "hexagonal", "neighbours_ang": "3 N at 1.946, 1 N at 1.952", "bader_charge_e": 1.67}, "neighbours_ang": "4 N at 1.829", "move_off_the_site_ang": 0.01, "bader_charge_e": 1.74, "gap_on_a_mesh_that_misses_the_band_edges_eV": 2.76}}, {"height_ang": -12.64, "role": "the reference", "stands_at_eV": 0.191, "r2SCAN": {"without_the_guest": {"stacking": "hexagonal", "neighbours_ang": "3 N at 1.946, 1 N at 1.952", "bader_charge_e": 1.67}, "neighbours_ang": "4 N at 1.829", "move_off_the_site_ang": 0.01, "bader_charge_e": 1.74, "gap_on_a_mesh_that_misses_the_band_edges_eV": 2.72}}], "clean_fault_r2SCAN": {"energy_mJ_per_m2": 52.3, "expansion_along_the_normal_ang": 0.009, "volume_for_each_site_ang3": 11.38}, "perfect_crystal_r2SCAN": {"space_group": "P6_3mc (186)", "unstrained_cell_to_which_the_indices_refer": {"a_ang": 3.184, "b_ang": 3.184, "c_ang": 5.184, "alpha": 90.0, "beta": 90.0, "gamma": 120.0}, "bulk_modulus_at_fixed_shape_and_sites_GPa": 197, "unstrained_gap_eV": 2.37}, "structures_r2SCAN": {"about": "The atoms are those nearest the guest, in Å from it, with z along the fault's normal.", "cell_ang": [[9.551, -5.514, 0.0], [0.0, 11.029, 0.0], [-1.592, -0.919, 25.93]], "at_a_height_of_0.32_ang": ["Be 0.000 0.000 0.000", "N -1.494 -0.862 -0.600", "N 0.000 1.725 -0.600", "N 1.494 -0.862 -0.600", "N 0.000 0.000 1.835", "Ga 1.555 0.898 2.542", "Ga 0.000 -1.796 2.542", "Ga -1.555 0.898 2.542", "Ga -1.567 -0.904 -2.533", "Ga 0.000 1.810 -2.533", "Ga 1.567 -0.904 -2.533", "Ga 3.125 -0.007 -0.008", "Ga -1.569 -2.703 -0.008", "Ga 1.569 -2.703 -0.008", "Ga -3.125 -0.007 -0.008", "Ga -1.557 2.710 -0.008", "Ga 1.557 2.710 -0.008"], "at_the_reference": ["Be 0.000 0.000 0.000", "N -1.495 -0.863 -0.603", "N 1.495 -0.863 -0.603", "N 0.000 1.726 -0.603", "N 0.000 0.000 1.831", "Ga -1.555 -0.898 2.533", "Ga 1.555 -0.898 2.533", "Ga 0.000 1.796 2.532", "Ga 1.565 -0.903 -2.536", "Ga -1.565 -0.903 -2.536", "Ga 0.000 1.807 -2.536", "Ga 1.560 2.710 -0.012", "Ga 3.126 -0.004 -0.012", "Ga -1.567 -2.705 -0.012", "Ga 1.567 -2.705 -0.012", "Ga -3.126 -0.004 -0.012", "Ga -1.560 2.710 -0.012", "N 0.000 0.000 -3.254"]}, "run_times": ["r²SCAN relaxation of the perfect crystal, in the DFT code (4 atoms): 12 s on 8 vCPUs (AMD EPYC).", "r²SCAN relaxation of a fault, with single points of it and of the perfect crystal, in the DFT code, 2 runs (20 to 40 atoms): 42 to 134 s each on 16 vCPUs (AMD EPYC).", "a search of a guest's sites and forms on the learned potential PET-MAD (240 atoms): 122 s on 16 vCPUs (AMD EPYC).", "r²SCAN runs of the wide cell without a guest, in the DFT code, 2 runs (240 atoms): 35 to 125 s each on 16 vCPUs (AMD EPYC, Intel Xeon).", "r²SCAN relaxation and single point of a guest at one site, in the DFT code, 6 runs (240 atoms): 577 to 1,384 s each on 16 vCPUs (Intel Xeon).", "HSE06 single points on r²SCAN's structures, in the DFT code (240 atoms): 5,757 s on 32 vCPUs (Intel Xeon).", "PBEsol search for the perfect crystal's volume, in the DFT code (4 atoms): 4 s on 8 vCPUs (AMD EPYC).", "PBEsol single points on r²SCAN's structures, in the DFT code, 4 runs (240 atoms): 213 to 387 s each on 16 vCPUs (AMD EPYC 9755, Intel Xeon 6975P-C)."]}